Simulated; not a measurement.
{"series": "Core-level shifts of Hf in monoclinic ZrO₂", "what_changes": "its site, its partner and the charge", "about": "These values are gathered from the members' own records, and the series may have further members that aren't given here. A pair of members is compared in the methods that have both. The methods disagree on it if two put it in opposite orders, each by more than any stated margin, and it's otherwise too close to tell if one is within that margin. Signs are counted likewise. A percentage is null where the mean size is within the margin. Agreement between methods doesn't show that they're right.", "quantities": [{"quantity": "its Hf 4f shift, against the line of Hf_Zr(0) in the same crystal, in eV", "methods_and_checks": ["Each is a ΔSCF shift in VASP, with a whole core hole, on r²SCAN's structure in a cell of 144 sites, and is positive for a higher binding energy. A small v is a vacancy. This method missed its lab check: r²SCAN's shifts of hosts' atoms were a mean 56% off those measured for the same bonds at surfaces, at interfaces and in films, mostly too large at charged defects and too small at neutral ones, and its shifts of guests were 89% off. That of Si–H in silicon had the wrong sign, and no metal's line was checked. In our tests on a few gas molecules, this PAW file for Hf, with its frozen core, made Hf 4f shifts from the HfO₂ molecule's line about 0.3 eV (19%) larger than all-electron ΔSCF's in PySCF."], "members": [{"member": "Al_Zr–Hf_Zr(-1)", "note": "The Hf has 7 O at 2.04 to 2.25 Å.", "r²SCAN": -0.25, "HSE06": -0.25, "PBEsol": -0.24}, {"member": "Ca_Zr–Hf_Zr(-2)", "note": "The Hf has 7 O at 2.07 to 2.23 Å.", "r²SCAN": -0.34, "HSE06": -0.35, "PBEsol": -0.33}, {"member": "Cl_O–Hf_Zr(+1)", "note": "The Hf has 6 O at 2.03 to 2.32 Å and 1 Cl at 2.42 Å. The site of O that holds Cl is of kind 2 of 2, which has 3 Zr at 2.05 to 2.16 Å in the perfect crystal.", "r²SCAN": 0.25, "HSE06": 0.27, "PBEsol": 0.23}, {"member": "F_O–Hf_Zr(+1)", "note": "The Hf has 6 O at 2.04 to 2.22 Å and 1 F at 2.15 Å. The site of O that holds F is of kind 2 of 2, which has 3 Zr at 2.05 to 2.16 Å in the perfect crystal.", "r²SCAN": 0.39, "HSE06": 0.41, "PBEsol": 0.37}, {"member": "Ga_Zr–Hf_Zr(-1)", "note": "The Hf has 7 O at 2.04 to 2.25 Å.", "r²SCAN": -0.26, "HSE06": -0.27, "PBEsol": -0.25}, {"member": "Ge_Zr–Hf_Zr(-2)", "note": "The Hf has 7 O at 2.05 to 2.26 Å.", "r²SCAN": -0.39, "HSE06": -0.4, "PBEsol": -0.4}, {"member": "Ge_Zr–Hf_Zr(0)", "note": "The Hf has 7 O at 2.04 to 2.24 Å.", "r²SCAN": -0.04, "HSE06": -0.04, "PBEsol": -0.04}, {"member": "Hf_Zr–F_i(-1)", "note": "The Hf has 7 O at 2.05 to 2.26 Å.", "r²SCAN": -0.18, "HSE06": -0.18, "PBEsol": -0.18}, {"member": "Hf_Zr–H_i(+1)", "note": "The Hf has 7 O at 2.07 to 2.18 Å and 1 H at 2.35 Å.", "r²SCAN": 0.31, "HSE06": 0.33, "PBEsol": 0.29}, {"member": "Hf_Zr–H_i(-1)", "note": "The Hf has 7 O at 2.05 to 2.24 Å.", "r²SCAN": -0.41, "HSE06": -0.43, "PBEsol": -0.4}, {"member": "Hf_Zr–Hf_Zr(0)", "note": "The Hf has 7 O at 2.04 to 2.25 Å.", "r²SCAN": 0.0, "HSE06": 0.0, "PBEsol": 0.0}, {"member": "Hf_Zr–La_Zr(-1)", "note": "The Hf has 7 O at 2.06 to 2.21 Å.", "r²SCAN": -0.18, "HSE06": -0.18, "PBEsol": -0.18}, {"member": "Hf_Zr–Mg_Zr(-2)", "note": "The Hf has 7 O at 2.08 to 2.27 Å.", "r²SCAN": -0.37, "HSE06": -0.38, "PBEsol": -0.36}, {"member": "Hf_Zr–Mg_Zr(0)", "note": "The Hf has 7 O at 2.05 to 2.26 Å.", "r²SCAN": -0.14, "HSE06": -0.15, "PBEsol": -0.12}, {"member": "Hf_Zr–N_O(-1)", "note": "The Hf has 6 O at 2.07 to 2.27 Å and 1 N at 2.18 Å. The site of O that holds N is of kind 1 of 2, which has 4 Zr at 2.15 to 2.27 Å in the perfect crystal.", "r²SCAN": -0.44, "HSE06": -0.47, "PBEsol": -0.42}, {"member": "Hf_Zr–Nb_Zr(+1)", "note": "The Hf has 7 O at 2.05 to 2.24 Å.", "r²SCAN": 0.13, "HSE06": 0.14, "PBEsol": 0.13}, {"member": "Hf_Zr–O_i(+2)", "note": "The Hf has 7 O at 2.03 to 2.27 Å.", "r²SCAN": 0.54, "HSE06": 0.57, "PBEsol": 0.52}, {"member": "Hf_Zr–O_i(-2)", "note": "The Hf has 7 O at 2.04 to 2.33 Å.", "r²SCAN": -0.36, "HSE06": -0.36, "PBEsol": -0.35}, {"member": "Hf_Zr–Sc_Zr(-1)", "note": "The Hf has 7 O at 2.06 to 2.26 Å.", "r²SCAN": -0.19, "HSE06": -0.19, "PBEsol": -0.18}, {"member": "Hf_Zr–Si_Zr(0)", "note": "The Hf has 7 O at 2.04 to 2.27 Å.", "r²SCAN": -0.07, "HSE06": -0.07, "PBEsol": -0.06}, {"member": "Hf_Zr–Ta_Zr(+1)", "note": "The Hf has 7 O at 2.05 to 2.29 Å.", "r²SCAN": 0.23, "HSE06": 0.24, "PBEsol": 0.22}, {"member": "Hf_Zr–Ti_Zr(0)", "note": "The Hf has 7 O at 2.06 to 2.24 Å.", "r²SCAN": -0.05, "HSE06": -0.05, "PBEsol": -0.05}, {"member": "Hf_Zr–Y_Zr(-1)", "note": "The Hf has 7 O at 2.06 to 2.23 Å.", "r²SCAN": -0.17, "HSE06": -0.17, "PBEsol": -0.17}, {"member": "Hf_Zr–v_O(+2)", "note": "The Hf has 6 O at 2.02 to 2.14 Å. The empty site of O is of kind 2 of 2, which has 3 Zr at 2.05 to 2.16 Å in the perfect crystal.", "r²SCAN": 0.47, "HSE06": 0.5, "PBEsol": 0.46}, {"member": "Hf_Zr–v_O(0)", "note": "The Hf has 6 O at 2.02 to 2.24 Å. The empty site of O is of kind 1 of 2, which has 4 Zr at 2.15 to 2.27 Å in the perfect crystal.", "r²SCAN": -0.38, "HSE06": -0.38, "PBEsol": -0.33}], "agreement": {"margin": 0.1, "all methods": {"on_each_member's_sign": {"agree": 21, "disagree": 0, "too_close_to_tell": 4}, "on_each_pair's_order": {"agree": 236, "disagree": 0, "too_close_to_tell": 64}}, "HSE06 against r²SCAN": {"on_each_member's_sign": {"agree": 21, "disagree": 0, "too_close_to_tell": 4}, "on_each_pair's_order": {"agree": 239, "disagree": 0, "too_close_to_tell": 61}, "mean_difference": 0.0016, "mean_absolute_difference_as_percent_of_the_mean_size": 3.7, "mean_absolute_difference_in_changes_between_members_as_percent_of_their_mean_size": 4.7}, "PBEsol against r²SCAN": {"on_each_member's_sign": {"agree": 21, "disagree": 0, "too_close_to_tell": 4}, "on_each_pair's_order": {"agree": 237, "disagree": 0, "too_close_to_tell": 63}, "mean_difference": 0.0024, "mean_absolute_difference_as_percent_of_the_mean_size": 4.3, "mean_absolute_difference_in_changes_between_members_as_percent_of_their_mean_size": 5.0}}}]}